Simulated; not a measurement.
{"property": "segregation of a dopant, solute or vacancy to a planar fault", "host": "TaSi2", "host_structure": "C40", "fault": "stacking fault on (0 0 0 1), with a shift of 1/6[2 -1 -1 0]", "guest": "P on a site of Si", "series": ["Guests on sites of Si at the stacking fault on (0 0 0 1), with a shift of 1/6[2 -1 -1 0] in C40 TaSi2"], "definition": "A segregation energy is that of the cell with the guest at a site, less that with it at the reference, 12.1 Å from the fault's middle. A negative one means that the fault binds the guest.", "method": "r²SCAN, with plane waves and PAW, in a fixed periodic cell of 144 sites, in which the faults lie 26 Å apart and the guest 9.6 Å from its images. The learned potential PET-MAD, which knows no charge, relaxed 15 starts, with the guest or its neighbours pushed off each site. r²SCAN relaxed every atom, from each ideal site, keeping each start's symmetry. The plane waves faded out smoothly about a cutoff of 330 eV, with Gaussian smearing of 0.2 eV, and energies are taken to zero width. It was relaxed on 3×3×1 k-points, and its energy is on 8×8×2. The DFT code's search for lower electronic states ran on each final structure, on the coarser mesh, and included magnetic ones. PBEsol and RPBE repeated the main sites as single points on r²SCAN's structures, at 300 and 300 eV. The structures were scaled by 0.998 for PBEsol and 1.011 for RPBE, which brings the pure host to that functional's own volume. There is no spin–orbit coupling, and no vibration or temperature. Neighbours are listed out to 3.11 Å, or to 1.22 times the nearest one's distance if that is more.", "known_errors": "These segregation energies haven't been checked against measurements. Wider or longer cells, or denser k-meshes, moved the energies of ten substitutional solutes in nonmagnetic elemental metals by 0.005 eV (5%) on average, and at most by 0.02. Larger cells weren't tried in compounds. A search with three times the starts and no symmetry changed one of 13 cases drawn at random, none of them an interstitial, by over 0.01 eV. That was Ni in TiN, by 0.06, which can leave its site in several directions. A metal's expansion is an estimate, corrected by the finer mesh's stress and a guessed stiffness, and can differ by 0.05 Å from its relaxed structure's.", "segregation_energy_on_the_site_nearest_the_fault's_middle_eV": {"r2SCAN": -0.125, "PBEsol": -0.104, "RPBE": -0.112}, "agreement": "The methods agree on the sign. They span 0.021, or 18% of their mean size.", "lowest_site_near_the_fault": {"height_ang": 1.13, "segregation_energy_eV": {"r2SCAN": -0.162, "PBEsol": -0.149, "RPBE": -0.161}}, "sites": [{"height_ang": -1.11, "segregation_energy_eV": {"r2SCAN": -0.125, "PBEsol": -0.104, "RPBE": -0.112}, "r2SCAN": {"without_the_guest": {"neighbours_ang": "2 Si at 2.553, 1 Si at 2.600, 1 Ta at 2.623, 1 Ta at 2.635, 1 Ta at 2.698, 1 Ta at 2.718, 1 Si at 2.848, 1 Ta at 2.861, 1 Si at 2.885", "bader_charge_e": -0.46}, "neighbours_ang": "1 Si at 2.533, 1 Si at 2.553, 1 Ta at 2.571, 1 Ta at 2.600, 1 Ta at 2.639, 1 Si at 2.655, 1 Ta at 2.680, 1 Ta at 2.882, 1 Si at 2.906, 1 Si at 2.955", "move_off_the_site_ang": 0.05, "bader_charge_e": -1.05, "segregation_on_the_coarser_mesh_eV": -0.13}}, {"height_ang": 1.13, "segregation_energy_eV": {"r2SCAN": -0.162, "PBEsol": -0.149, "RPBE": -0.161}, "r2SCAN": {"without_the_guest": {"neighbours_ang": "2 Si at 2.601, 1 Ta at 2.662, 1 Ta at 2.677, 1 Si at 2.707, 2 Ta at 2.745, 2 Si at 2.784, 1 Ta at 2.783", "bader_charge_e": -0.48}, "neighbours_ang": "1 Ta at 2.603, 1 Ta at 2.626, 2 Si at 2.666, 1 Ta at 2.664, 1 Ta at 2.728, 1 Si at 2.753, 1 Ta at 2.763, 1 Si at 2.799, 1 Si at 2.855", "move_off_the_site_ang": 0.04, "bader_charge_e": -1.02, "segregation_on_the_coarser_mesh_eV": -0.162}}, {"height_ang": -3.31, "segregation_energy_eV": {"r2SCAN": -0.087}, "r2SCAN": {"without_the_guest": {"neighbours_ang": "1 Si at 2.538, 1 Si at 2.553, 1 Si at 2.574, 1 Ta at 2.582, 1 Ta at 2.606, 2 Ta at 2.713, 1 Ta at 2.849, 1 Si at 2.850, 1 Si at 2.858", "bader_charge_e": -0.48}, "neighbours_ang": "1 Ta at 2.540, 1 Si at 2.543, 1 Ta at 2.569, 1 Si at 2.573, 1 Si at 2.579, 1 Ta at 2.655, 1 Ta at 2.668, 1 Ta at 2.887, 1 Si at 2.920, 1 Si at 2.925", "move_off_the_site_ang": 0.06, "bader_charge_e": -1.08, "segregation_on_the_coarser_mesh_eV": -0.095}}, {"height_ang": -12.06, "segregation_energy_eV": {"r2SCAN": 0.001}, "r2SCAN": {"without_the_guest": {"neighbours_ang": "2 Si at 2.549, 2 Ta at 2.604, 1 Si at 2.622, 2 Ta at 2.724, 1 Ta at 2.825, 2 Si at 2.828", "bader_charge_e": -0.47}, "neighbours_ang": "2 Ta at 2.561, 2 Si at 2.583, 1 Si at 2.622, 2 Ta at 2.683, 1 Ta at 2.837, 2 Si at 2.886", "move_off_the_site_ang": 0.03, "bader_charge_e": -1.05, "segregation_on_the_coarser_mesh_eV": 0.002}}, {"height_ang": 12.11, "role": "the reference", "stands_at_eV": 0.0, "r2SCAN": {"without_the_guest": {"neighbours_ang": "2 Si at 2.550, 2 Ta at 2.604, 1 Si at 2.623, 2 Ta at 2.724, 1 Ta at 2.825, 2 Si at 2.827", "bader_charge_e": -0.47}, "neighbours_ang": "2 Ta at 2.559, 2 Si at 2.583, 1 Si at 2.623, 2 Ta at 2.683, 1 Ta at 2.835, 2 Si at 2.885", "move_off_the_site_ang": 0.03, "bader_charge_e": -1.05}}], "change_in_the_fault's_energy_for_each_percent_of_those_sites_mJ_per_m2": {"about": "It's an estimate for dilute guests spread at random, with no segregation. One part sums the energies on the 3 atomic planes of Si nearest the fault, and is uncertain by about 0.2, from the reference alone. The other is from the fault's own stress, as each per cent changes the lattice by −0.017%, taken as alike along all axes.", "r2SCAN": -7.0, "its_parts": {"from_the_sites": -6.1, "from_the_lattice": -0.9}}, "relaxation_volume_at_the_reference_from_the_cell's_pressure_r2SCAN_ang3": -1.1, "clean_fault_r2SCAN": {"energy_mJ_per_m2": 368, "expansion_along_the_normal_ang": 0.12, "volume_for_each_site_ang3": 14.46}, "perfect_crystal_r2SCAN": {"space_group": "P6_222 (180)", "unstrained_cell_to_which_the_indices_refer": {"a_ang": 4.776, "b_ang": 4.776, "c_ang": 6.558, "alpha": 90.0, "beta": 90.0, "gamma": 120.0}, "bulk_modulus_at_fixed_shape_and_sites_GPa": 196}, "structures_r2SCAN": {"about": "The atoms are those nearest the guest, in Å from it, with z along the fault's normal.", "cell_ang": [[9.552, 0.0, 0.0], [-4.776, 8.273, 0.0], [-1.194, 2.068, 26.35]], "at_a_height_of_-1.11_ang": ["P 0.000 0.000 0.000", "Si 0.033 -2.532 0.024", "Si -1.197 -0.448 -2.210", "Ta 1.200 0.822 -2.120", "Ta -1.144 0.822 2.186", "Ta -2.342 -1.218 -0.023", "Si 1.235 -0.517 2.293", "Ta 2.389 -1.216 -0.028", "Ta 0.021 2.881 -0.026", "Si -2.386 1.659 0.021", "Si 2.448 1.655 0.030", "Si -1.173 -1.960 2.271", "Si 1.220 -2.032 -2.183", "Si -1.179 2.126 -2.180", "Si 1.224 2.192 2.263", "Ta -1.173 -3.293 -2.160", "Ta 1.224 -3.291 2.236", "Si 3.601 -0.449 -2.172", "Si -3.555 -0.519 2.259", "Ta -3.562 0.834 -2.164", "Ta 3.609 0.831 2.243", "Si -1.165 3.615 2.260", "Si 1.213 3.689 -2.173", "Si -0.002 0.079 4.481", "Ta 0.021 -1.232 -4.358", "Si -0.029 1.497 -4.358", "Si -3.563 -2.015 -2.169", "Si 3.612 -1.944 2.259"], "at_the_reference": ["P 0.000 0.000 0.000", "Ta 1.262 0.627 -2.136", "Ta 0.087 -1.406 2.137", "Si 0.027 1.320 2.220", "Si -1.130 -0.683 -2.221", "Si -2.271 1.312 0.000", "Ta -2.278 -1.417 0.001", "Ta 0.089 2.682 -0.002", "Ta 2.455 -1.418 0.000", "Si 0.152 -2.881 -0.006", "Si 2.571 1.310 0.006", "Si -2.255 -0.012 2.193", "Si -1.116 1.959 -2.195", "Si 2.546 -0.011 2.189", "Si 1.283 -2.200 -2.191", "Ta -3.496 0.632 -2.181", "Ta -2.296 2.712 2.183", "Ta -1.110 -3.495 -2.186", "Ta 2.471 2.709 2.187", "Si -2.359 -2.840 2.181", "Si 1.279 3.462 -2.183", "Si 2.417 -2.838 2.182", "Si 3.666 -0.674 -2.184", "Si -1.101 -0.678 4.365", "Si 0.040 1.289 -4.370", "Ta 1.283 0.641 4.372", "Ta 0.087 -1.432 -4.373", "Si 0.146 4.125 2.180", "Si -3.499 -2.189 -2.182"]}, "run_times": ["r²SCAN relaxation of the perfect crystal, in the DFT code (9 atoms): 55 s on 8 vCPUs (AMD EPYC).", "a search of a boundary's structures on the learned potential PET-MAD (36 atoms): 29 s on 16 vCPUs (AMD EPYC).", "r²SCAN relaxation of a fault, with single points of it and of the perfect crystal, in the DFT code (36 atoms): 494 s on 16 vCPUs (AMD EPYC).", "a search of a guest's sites and forms on the learned potential PET-MAD (144 atoms): 58 s on 16 vCPUs (AMD EPYC).", "r²SCAN runs of the wide cell without a guest, in the DFT code, 2 runs (144 atoms): 335 to 1,024 s each on 16 vCPUs (Intel Xeon, Intel Xeon 6975P-C).", "r²SCAN relaxation and single point of a guest at one site, in the DFT code, 5 runs (144 atoms): 1,117 to 2,175 s each on 16 vCPUs (AMD EPYC, Intel Xeon, Intel Xeon 6975P-C, Intel Xeon Platinum 8488C).", "PBEsol search for the perfect crystal's volume, in the DFT code (9 atoms): 19 s on 8 vCPUs (AMD EPYC).", "PBEsol single points on r²SCAN's structures, in the DFT code, 3 runs (144 atoms): 386 to 1,087 s each on 16 vCPUs (AMD EPYC, AMD EPYC 9755).", "RPBE search for the perfect crystal's volume, in the DFT code (9 atoms): 19 s on 8 vCPUs (AMD EPYC).", "RPBE single points on r²SCAN's structures, in the DFT code, 3 runs (144 atoms): 519 to 894 s each on 16 vCPUs (AMD EPYC, AMD EPYC 9755)."]}